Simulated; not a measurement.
{"series": "Substitutional Pd at the prismatic ⟨a⟩ edge dislocation in hcp elements", "what_changes": "the host", "about": "These values are gathered from the members' own records, and the series may have further members that aren't given here. A pair of members is compared in the methods that have both. The methods disagree on it if two put it in opposite orders, each by more than any stated margin, and it's otherwise too close to tell if one is within that margin. Signs are counted likewise. A percentage is null where the mean size is within the margin. Agreement between methods doesn't show that they're right.", "quantities": [{"quantity": "the binding energy at the best place found, in eV (positive for attraction)", "methods_and_checks": ["Plane-wave PAW DFT, on periodic arrays of dislocations 1 to 4 nm apart. PBEsol relaxed the structures, or RPBE those of Fe, Co and Ni, and the other methods are single points. This kind of calculation narrowly missed its check against measurements. r²SCAN gave 9 of 13 bindings within a factor of 1.5 (median error 18%), while H in Al, N in Fe, O in Ta and Ag in Al were 36 to 70% too weak. Differences between like cases had 13 of 16 signs right, but a median error of 53%, where 50% was allowed. That covers only the hosts Al, Fe, Ni, Cu, Ag, Ta and W."], "members": [{"member": "Ti"}, {"member": "Co", "note": "Its record lists doubts.", "r²SCAN": 1.0}, {"member": "Zr"}, {"member": "Ru", "r²SCAN": 0.9}]}]}